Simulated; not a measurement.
{"material": "amorphous Al₇₅Si₁₀Y₁₀Sc₅ oxide", "family": "silicate, aluminate and oxynitride glasses", "design": {"Al": 75, "Mg": 0, "Sr": 0, "La": 0, "Y": 10, "Sc": 5, "Ta": 0, "Ti": 0, "nitrogen": 0}, "nominal_atomic_percent": {"Al": 29.41, "Si": 3.92, "Y": 3.92, "Sc": 1.96, "O": 60.78}, "method": "One small cell of this glass, which a learned potential quenched from the melt. r²SCAN in the DFT code relaxed the atoms without spin, in a cell whose volume the potential had set, and HSE06 was run on the result. A gap lies between a cell's highest filled and lowest empty levels at Γ, so tail and defect states count. The formation energy is from the elements' crystals and O₂ and N₂ molecules, with no correction. The quench is many orders of magnitude faster than any real melt's, and the glass has no hydrogen or pores, so a deposited film may be denser or lighter. This composition may crystallise or unmix when it is really melted.", "check_against_measurements": "None of these values has been checked against measurements.", "atoms_in_the_cell": {"Al": 23, "O": 48, "Sc": 2, "Si": 3, "Y": 3}, "shows_crystalline_order": false, "formation_energy_ev_per_atom": -3.207, "r2scan_gap_ev": 4.203, "hse06_gap_ev": 5.283, "relaxation": {"converged": true, "steps": 5, "energy_change_ev": -0.058, "largest_force_left_ev_per_angstrom": 0.055}, "structure_from_the_learned_potential": {"cubic_cell_side_angstrom": 9.822, "positions_angstrom": {"Al": [[4.33, 9.193, 4.934], [4.576, 7.083, 3.102], [0.387, 0.553, 8.727], [6.612, 0.716, 5.332], [2.709, 4.473, 3.728], [2.314, 7.084, 4.744], [0.414, 7.391, 7.197], [7.102, 7.56, 5.22], [1.961, 4.909, 0.736], [4.84, 3.794, 6.001], [9.477, 5.666, 5.009], [1.621, 9.568, 6.011], [5.044, 4.624, 1.393], [7.73, 3.431, 4.654], [9.108, 0.429, 4.52], [7.506, 5.803, 2.714], [4.475, 6.993, 6.937], [8.133, 2.109, 8.182], [5.358, 1.185, 7.598], [0.568, 2.745, 6.249], [8.831, 0.106, 1.679], [3.307, 1.802, 4.017], [6.96, 9.405, 9.593]], "O": [[1.984, 3.654, 6.523], [1.796, 2.87, 3.659], [0.061, 2.116, 7.871], [2.943, 0.558, 5.217], [0.463, 1.082, 5.616], [3.089, 8.266, 3.485], [6.009, 3.186, 1.396], [5.382, 5.548, 9.735], [8.439, 5.961, 1.196], [4.52, 2.601, 7.213], [9.242, 3.904, 5.505], [0.899, 8.091, 5.368], [7.84, 3.688, 8.886], [1.345, 6.573, 0.968], [1.692, 6.205, 7.037], [3.298, 4.561, 1.879], [4.083, 7.531, 8.549], [7.852, 9.182, 5.193], [6.589, 7.716, 9.397], [8.146, 6.59, 4.099], [2.547, 4.603, 8.988], [4.036, 3.379, 4.463], [7.829, 1.698, 4.38], [0.633, 3.858, 1.128], [1.366, 0.631, 0.337], [5.783, 5.842, 2.497], [0.984, 9.105, 7.659], [8.944, 1.812, 1.336], [8.404, 0.405, 8.958], [5.209, 0.852, 4.041], [7.041, 1.591, 6.943], [5.621, 7.986, 4.229], [0.162, 0.213, 3.024], [9.39, 6.878, 8.788], [9.547, 8.436, 1.088], [3.634, 5.959, 4.124], [3.416, 7.954, 5.945], [6.514, 4.148, 5.656], [3.187, 1.116, 2.293], [4.048, 5.228, 6.842], [1.231, 5.657, 4.208], [5.348, 9.722, 6.372], [8.845, 6.519, 6.443], [7.986, 4.162, 3.075], [4.366, 7.734, 1.323], [6.213, 6.916, 6.632], [5.595, 0.639, 9.268], [7.108, 9.639, 1.531]], "Sc": [[8.349, 3.638, 1.087], [1.15, 2.058, 1.908]], "Si": [[5.059, 7.159, 9.756], [2.511, 4.865, 7.424], [9.611, 6.929, 0.559]], "Y": [[2.166, 8.807, 1.602], [5.392, 1.197, 1.786], [7.442, 5.778, 8.079]]}}, "structure_relaxed_by_dft": {"cubic_cell_side_angstrom": 9.822, "positions_angstrom": {"Al": [[4.327, 9.197, 4.939], [4.584, 7.082, 3.105], [0.389, 0.558, 8.726], [6.598, 0.725, 5.345], [2.707, 4.465, 3.736], [2.312, 7.081, 4.73], [0.426, 7.391, 7.187], [7.091, 7.566, 5.225], [1.974, 4.899, 0.722], [4.83, 3.775, 5.996], [9.475, 5.667, 5.009], [1.611, 9.565, 5.996], [5.046, 4.618, 1.395], [7.721, 3.438, 4.651], [9.091, 0.439, 4.522], [7.511, 5.804, 2.713], [4.467, 6.994, 6.938], [8.134, 2.114, 8.181], [5.363, 1.183, 7.608], [0.564, 2.75, 6.249], [8.834, 0.107, 1.676], [3.29, 1.804, 4.018], [6.954, 9.407, 9.6]], "O": [[1.987, 3.653, 6.501], [1.79, 2.868, 3.646], [0.064, 2.121, 7.876], [2.937, 0.555, 5.22], [0.452, 1.084, 5.616], [3.092, 8.271, 3.474], [6.006, 3.181, 1.42], [5.374, 5.545, 9.733], [8.442, 5.97, 1.187], [4.51, 2.574, 7.193], [9.228, 3.909, 5.515], [0.897, 8.086, 5.36], [7.858, 3.688, 8.912], [1.353, 6.56, 0.958], [1.69, 6.198, 7.033], [3.298, 4.561, 1.871], [4.077, 7.527, 8.554], [7.84, 9.191, 5.204], [6.579, 7.718, 9.385], [8.141, 6.595, 4.104], [2.55, 4.592, 8.975], [4.037, 3.373, 4.449], [7.809, 1.704, 4.377], [0.649, 3.849, 1.117], [1.363, 0.646, 0.338], [5.79, 5.838, 2.5], [0.993, 9.112, 7.654], [8.939, 1.823, 1.37], [8.408, 0.406, 8.976], [5.201, 0.856, 4.058], [7.037, 1.601, 6.947], [5.617, 7.992, 4.231], [0.15, 0.211, 3.031], [9.401, 6.881, 8.788], [9.577, 8.444, 1.081], [3.628, 5.958, 4.117], [3.415, 7.948, 5.934], [6.496, 4.137, 5.643], [3.171, 1.105, 2.293], [4.046, 5.223, 6.829], [1.224, 5.658, 4.206], [5.349, 9.71, 6.385], [8.846, 6.529, 6.445], [8.01, 4.171, 3.073], [4.376, 7.73, 1.32], [6.211, 6.916, 6.641], [5.598, 0.649, 9.28], [7.116, 9.625, 1.536]], "Sc": [[8.391, 3.63, 1.095], [1.157, 2.063, 1.903]], "Si": [[5.058, 7.151, 9.751], [2.514, 4.862, 7.414], [9.624, 6.93, 0.564]], "Y": [[2.191, 8.816, 1.589], [5.388, 1.207, 1.811], [7.456, 5.779, 8.092]]}}, "run_times": ["a learned potential's quench at 7 K/ps in LAMMPS, 4 melts to a run, 4 runs (398 to 403 atoms): 2,789 to 3,790 s each on 4 vCPUs (AMD EPYC, Intel Xeon).", "a learned potential's quench of 6 small cells in LAMMPS (79 atoms): 315 s on 4 vCPUs (AMD EPYC).", "r²SCAN relaxation, 6 runs (79 atoms): 10 to 28 s each on 16 vCPUs (AMD EPYC, Intel Xeon).", "r²SCAN single point, 6 runs (79 atoms): 5 to 12 s each on 16 vCPUs (AMD EPYC, Intel Xeon).", "HSE06 single point, 6 runs (79 atoms): 11 to 34 s each on 16 vCPUs (AMD EPYC, Intel Xeon)."]}